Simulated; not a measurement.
{"formula": "RhPd3Sn4", "space_group": "Pm", "property": "orbital make-up of the electronic states", "method": {"name": "r²SCAN, with Löwdin's projections of the states", "program": "our DFT code", "known_error": "In our tests on 61 crystals, our DFT code and VASP agreed within 0.05 eV on a centre and 1 point on a share nine times in ten, but another choice of orbitals often changes a share by 10 to 60% of itself, and typically moves a centre by 0.1 eV, or by 0.3 for an early metal's d and 0.7 for a metal's p."}, "notes": ["Our DFT code projects the states on free atoms' orbitals, made orthogonal by Löwdin's method, and our own script averages over energy, so counts and shares are approximate.", "A shell's centre is the mean energy of the middle 80% of its filled states, over all its element's atoms, and its marks are the means around their 10% and 90% points. Its count includes its share of the bonds, so a formally empty shell has one too.", "Energies are from the Fermi level, and states are counted down to −12 eV, or −17 for Sn 5s and Sn 5p. A shell may have gaps between its marks, so its centre is a mean and needn't be a level. Weight in a distant band can pull a mark far out, and the centre too.", "Densities of states are of both spins, and are converged to about 5%, except beside narrow peaks and in dips. Those at the Fermi level are averaged over about 0.1 eV, so beside a steep edge they take in its tail.", "The rest of the states lies in shells that aren't named, such as most elements' outer s, or in no orbital, as between the atoms. Most metals' empty p shells aren't projected on, so their neighbours' counts and shares take in part of that weight.", "These states are calculated without spin–orbit coupling, which would split Sn 5p."], "structure": {"cell": {"a": 6.115, "b": 3.832, "c": 6.537, "beta": 90.09}, "sites": [["Rh", "1a", 0, 0, 0], ["Pd", "1a", 0.4963, 0, 0.1167], ["Pd", "1b", 0.0137, 0.5, 0.6149], ["Pd", "1b", 0.5125, 0.5, 0.5003], ["Sn", "1a", 0.3115, 0, 0.7253], ["Sn", "1a", 0.8169, 0, 0.3884], ["Sn", "1b", 0.1936, 0.5, 0.2172], ["Sn", "1b", 0.7081, 0.5, 0.8991]], "relaxed_in": "r²SCAN", "starting_structure": "a guess, made by putting other elements into another crystal's structure, and relaxing or resizing it with learned potentials"}, "values": {"filled_shells": {"Rh 4d": {"electrons_per_atom": 8.5, "centre_eV": -2.47, "lower_mark_eV": -4.5, "upper_mark_eV": -1.1}, "Pd 4d": {"electrons_per_atom": 9.3, "centre_eV": -3.53, "lower_mark_eV": -5.1, "upper_mark_eV": -2.1}, "Sn 5s": {"electrons_per_atom": 1.4, "centre_eV": -7.59, "lower_mark_eV": -9.8, "upper_mark_eV": -2.3}, "Sn 5p": {"electrons_per_atom": 2.5, "centre_eV": -3.38, "lower_mark_eV": -6.8, "upper_mark_eV": -0.7}}, "states_at_the_fermi_level_per_eV_per_atom": 0.25, "mean_states_per_eV_per_atom_in_ranges_from_the_fermi_level": {"−1.5 to 0 eV": 0.47, "−0.3 to 0 eV": 0.28, "0 to 0.3 eV": 0.24, "0 to 1.5 eV": 0.3}, "shares_at_the_fermi_level_percent": {"Sn 5p": 45, "Pd 4d": 20, "Rh 4d": 18, "Sn 5s": 11, "the rest": 6}, "states_at_the_fermi_level_per_eV_per_atom_of_its_element": {"Rh 4d": 0.36, "Pd 4d": 0.14, "Sn 5s": 0.057, "Sn 5p": 0.23}}, "ground_state": {"method": "r²SCAN", "program": "our DFT code", "energy_above_hull_meV_per_atom": 0, "magnetic_order": "none"}, "notes_on_the_results": {"notes": ["Within 1.5 eV of the Fermi level the density of states, per eV and atom and averaged over about 0.1 eV, is highest (0.64) at the lower end of that range. Within 1.5 eV of the Fermi level it is lowest (0.23) at +0.20 eV."]}, "run_times": {"this_property": ["Our DFT code, r²SCAN single point with density of states (8 atoms, 324 k-points, 1,870-point k-mesh for the density of states): 61 s on 16 vCPUs (AMD EPYC)."]}}